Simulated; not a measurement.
{"material": "P-3m1 Ta₂C(0001) on C2/m GaTe(20-1)", "family": "metals on semiconductors and insulators", "design": {"substrate": "GaTe", "film": "Ta2C", "fit": 1}, "method": "One abrupt interface between two stoichiometric slabs in vacuum, at 0 K, with the film strained to the substrate. Indices are on the axes of each space group's standard setting. Each crystal was relaxed beforehand in r²SCAN+rVV10 in VASP. The learned potential PET-MAD ranked its faces and endings, and with D3 chose the arrangement, and but for magnetic metals and some other magnets set the film's thinning and inner displacements and each slab's far face, which DFT holds as they are. r²SCAN+rVV10 in our DFT code (PAW, 480 eV, dipole correction) relaxed up to 6 Å on each side of the interface, and the same atoms of each slab alone, for up to three pairs of endings. The values are those of the pair with the highest work of separation less the cost of its two cuts, which is the potential's less what the bare slabs gain in DFT. Band edges are those of the unstrained bulk crystals in HSE06, plus any spin–orbit shift from r²SCAN in VASP, lined up by the atoms' potentials in each slab's middle, and followed to the interface along any field there.", "check_against_measurements": {"summary": "The barriers were compared with published measurements on 249 pairs, whatever face was measured and with a pair's two barriers related by its measured gap, and were 0.45 eV off for electrons and 0.53 for holes (root mean square), with the largest misses on wide gaps. Their differences between two substrates under one metal beat predicting none, though for electrons only narrowly without the gaps of over 5 eV, but those between two metals on one substrate didn't: they were 0.44 eV off against 0.38, though 70% of those measured at 0.2 eV or more had the right sign. The works were compared with those of 62 pairs, mostly from liquid drops on ceramics or glass and then raised by 28% (the median by which the solid metals' calculated surface energies exceed their liquids' measured surface tensions), and were 0.76 J/m² too high on average, most of all on nitrides, SiC and diamond, and their differences were worse than predicting none (1.04 against 0.54 J/m²). The dipole is unchecked. Where two metals' barriers were calculated to differ by 0.65 eV or more, the measured difference was typically a third of that, so a ranking of metals is the calculation's, and may not hold in real contacts. The 25 electron barriers that were calculated at 0.6 eV or less, with 1.5 eV or more for holes, were 0.5 eV too low on average. About a fifth of the library was added after this comparison: most of its magnets, ordered alloys and semimetals, every crystal of over 24 atoms, and those with Pr, Nd or a noble gas. Eleven electron barriers with those metals, seven of them Cr's, were then 0.77 eV off, or 0.43 without Cr on BN, which was 2.2 eV too low. Three more were stopped unfinished.", "properties": {"electron barrier": {"bar": "missed, with an error in a change of substrate of 0.63 eV, against a bar of 0.40 and 1.31 for predicting no change", "least_change_taken_as_resolved": "0.65 eV"}, "hole barrier": {"bar": "missed, with an error in a change of substrate of 0.80 eV, against a bar of 0.40 and 1.71 for predicting no change", "least_change_taken_as_resolved": "0.8 eV"}}, "failed": {"a barrier's change between two metals on one substrate": "an error of 0.44 eV, against a bar of 0.40 and 0.38 for predicting no change", "work of separation": "an error in a change of 1.04 J/m², against a bar of 0.45 and 0.54 for predicting no change"}}, "known_limit": "Against measurements of liquid metals on crystals with a gap, this method's works of separation did worse than predicting no change. They are those of ideal, clean faces, and can be many times the measured ones, above all on diamond, SiC and nitrides. Our DFT code often warns that a k-mesh, which is shifted off Γ, lacks the crystal's symmetry. For 107 bulk crystals with that warning, the HSE06 gaps were within 0.1 eV of VASP's. Its effect on the slabs is untested.", "warnings": ["Nothing tests how far the two crystals would react in time, or whether this interface could be grown. Other faces, endings or oxygen contents can give very different values."], "caution": "Some of these results are doubtful; see the notes after them.", "substrate": {"formula": "GaTe", "space_group": "C2/m", "lattice_lengths_A": [17.613, 4.071, 10.493], "face": "(20-1)", "cells_in_the_ending": 1, "outer_planes_before_relaxing": "Te, Te₂ at 0.8 Å, Ga₂ at 1.5 Å, Ga at 2.4 Å", "on_the_relaxed_bare_face": "each element's outermost atom lies at a depth of 0.0 Å for Te and 1.3 Å for Ga", "hse06_gap_eV": 1.65, "r2scan_rvv10_gap_without_spin_orbit_coupling_eV": 1.33, "spin_orbit_coupling_included": true, "bare_ionisation_energy_eV": 5.04, "bare_electron_affinity_eV": 3.39}, "film": {"formula": "Ta2C", "space_group": "P-3m1", "lattice_lengths_A": [3.103, 3.103, 4.935], "face": "(0001)", "cells_in_the_ending": 1, "outer_planes_before_relaxing": "Ta, C at 1.3 Å, Ta at 2.5 Å", "on_the_relaxed_bare_face": "each element's outermost atom lies at a depth of 0.0 Å for Ta and 1.2 Å for C", "note": "The lattice lengths are the unstrained crystal's, and the bare levels the strained film's.", "bare_work_function_eV": 5.06}, "fit": "12 cells of Ta₂C(0001) on 2 of GaTe(20-1), with [5-4-10] along [010], in 96.4 Å² and 180 atoms; the film is strained by −0.2% and −3.4% in the plane and +1.4% along its normal", "values": {"electron_barrier_eV": 1.1, "hole_barrier_eV": 0.55, "work_of_separation_J_per_m2": 2.01, "shortest_distance_across_A": 2.65, "interface_dipole_eV": 0.57}, "standard_errors": {}, "definitions": {"electron_barrier_eV": "The substrate's conduction edge less the Fermi level.", "hole_barrier_eV": "The Fermi level less the substrate's valence edge.", "work_of_separation_J_per_m2": "The energy to part the interface into two relaxed slabs, with the film still strained.", "shortest_distance_across_A": "The shortest distance between an atom of the substrate and one of the film.", "interface_dipole_eV": "How far joining raises the film's levels against the substrate's, from where a common vacuum level puts them."}, "search": ["the learned potential PET-MAD, with D3's dispersion, relaxed 32 placings, and has a work of separation of 2.07 J/m² for this one", "GaTe ends, before relaxing and in one cell of its face, in Te, Te₂ at 0.8 Å, Ga₂ at 1.5 Å, Ga at 2.4 Å", "Ta₂C ends, before relaxing and in one cell of its face, in Ta, C at 1.3 Å, Ta at 2.5 Å"], "other_endings": [], "bonding": "shortest distance across 2.65 Å (Ta–Te, the film's atom first); contacts within 1.17 times their covalent radii and 0.7 Å of both atoms' shortest: Ta–Te 18.7 per nm² at 2.65–3.54 Å, Ta–Ga 10.4 per nm² at 2.65–3.17 Å", "structure": {"cell_A": [[-8.142, 0.0, 0.0], [2.036, -11.842, 0.0], [0.0, 0.0, 48.0]], "symbols": "Te Te Te Ga Ga Ga Ga Ga Ga Te Te Te Te Te Te Ga Ga Ga Ga Ga Ga Te Te Te Te Te Te Ga Ga Ga Ga Ga Ga Te Te Te Te Te Te Ga Ga Ga Ga Ga Ga Te Te Te Te Te Te Ga Ga Ga Ga Ga Ga Te Te Te Te Te Te Ga Ga Ga Ga Ga Ga Te Te Te Ta C Ta Ta C Ta Ta C Ta Ta C Ta Ta C Ta Ta C Ta Ta C Ta Ta C Ta Ta C Ta Ta C Ta Ta C Ta Ta C Ta Ta C Ta Ta C Ta Ta C Ta Ta C Ta Ta C Ta Ta C Ta Ta C Ta Ta C Ta Ta C Ta Ta C Ta Ta C Ta Ta C Ta Ta C Ta Ta C Ta Ta C Ta Ta C Ta Ta C Ta Ta C Ta Ta C Ta Ta C Ta Ta C Ta Ta C Ta Ta C Ta Ta C Ta", "substrate_atoms": 72, "positions_from_the_learned_potential_A": [[-6.11, -2.72, 6.88], [-6.11, -10.89, 7.6], [-0.0, -6.37, 7.7], [-0.0, -1.63, 8.23], [-6.11, -4.82, 8.49], [-0.01, -10.27, 9.23], [-0.0, -7.94, 9.9], [0.0, -1.55, 10.64], [-6.11, -4.72, 10.9], [-6.11, -0.01, 11.41], [-6.11, -7.31, 11.53], [-0.0, -3.64, 12.26], [-6.11, -10.0, 14.41], [-0.0, -6.33, 15.15], [-6.11, -1.79, 15.26], [-0.0, -8.92, 15.76], [0.0, -0.24, 16.04], [-6.11, -5.72, 16.78], [-6.11, -3.38, 17.44], [-0.0, -8.85, 18.18], [0.0, -0.17, 18.46], [-6.11, -7.3, 18.95], [-0.0, -2.76, 19.07], [-0.0, -10.94, 19.8], [0.0, -5.45, 21.96], [-6.11, -1.78, 22.69], [-6.26, -8.92, 22.05], [-6.07, -4.39, 23.47], [-0.04, -7.7, 23.44], [-0.0, -0.49, 23.75], [-5.38, -10.06, 24.25], [-5.84, -4.74, 26.03], [-2.4, -9.45, 26.46], [-0.12, -3.16, 26.33], [-0.0, -10.92, 26.4], [0.22, -6.76, 26.12], [-2.04, -2.72, 6.88], [-2.04, -10.89, 7.6], [-4.07, -6.37, 7.7], [-4.07, -1.63, 8.23], [-2.04, -4.82, 8.49], [-4.08, -10.27, 9.23], [-4.07, -7.94, 9.9], [-4.07, -1.55, 10.64], [-2.04, -4.72, 10.9], [-2.04, -0.01, 11.41], [-2.04, -7.31, 11.53], [-4.07, -3.64, 12.26], [-2.04, -10.0, 14.41], [-4.07, -6.33, 15.15], [-2.04, -1.79, 15.26], [-4.07, -8.92, 15.76], [-4.07, -0.24, 16.04], [-2.04, -5.72, 16.78], [-2.04, -3.38, 17.44], [-4.07, -8.85, 18.18], [-4.07, -0.17, 18.46], [-2.04, -7.3, 18.95], [-4.07, -2.76, 19.07], [-4.07, -10.94, 19.8], [-4.07, -5.45, 21.96], [-2.04, -1.78, 22.69], [-1.96, -9.05, 22.19], [-2.05, -4.46, 23.47], [-4.1, -7.8, 23.12], [-4.06, -0.7, 24.0], [-2.93, -10.31, 24.3], [-2.3, -4.91, 25.99], [-6.01, -9.0, 26.33], [-3.64, -2.3, 26.3], [-6.82, -0.17, 26.52], [-3.97, -7.08, 25.95], [-1.5, -1.99, 41.12], [-0.88, -0.35, 39.83], [-2.63, -0.68, 38.55], [-1.47, -2.0, 36.12], [-0.85, -0.36, 34.85], [-2.6, -0.69, 33.57], [-1.46, -2.04, 31.11], [-0.82, -0.38, 29.87], [-2.58, -0.73, 28.59], [-1.0, -4.96, 41.12], [-0.37, -3.31, 39.83], [-2.12, -3.64, 38.55], [-0.96, -4.96, 36.12], [-0.34, -3.32, 34.85], [-2.09, -3.65, 33.57], [-0.96, -4.99, 31.09], [-0.32, -3.36, 29.84], [-2.04, -3.67, 28.46], [-3.88, -3.97, 41.12], [-3.26, -2.33, 39.83], [-5.01, -2.66, 38.55], [-3.84, -3.98, 36.12], [-3.22, -2.34, 34.85], [-4.97, -2.66, 33.57], [-3.82, -4.02, 31.12], [-3.21, -2.39, 29.86], [-4.96, -2.69, 28.65], [-6.76, -2.98, 41.12], [-6.14, -1.34, 39.83], [0.25, -1.67, 38.55], [-6.73, -2.99, 36.12], [-6.11, -1.35, 34.85], [0.29, -1.68, 33.57], [-6.72, -3.02, 31.14], [-6.07, -1.36, 29.9], [-7.82, -1.69, 28.64], [-0.49, -7.92, 41.12], [0.14, -6.27, 39.83], [-1.61, -6.6, 38.55], [-0.45, -7.93, 36.12], [0.17, -6.28, 34.85], [-1.58, -6.61, 33.57], [-0.42, -7.93, 31.14], [0.18, -6.29, 29.84], [-1.52, -6.63, 28.5], [-3.37, -6.93, 41.12], [-2.75, -5.29, 39.83], [-4.5, -5.62, 38.55], [-3.34, -6.94, 36.12], [-2.71, -5.3, 34.85], [-4.46, -5.63, 33.57], [-3.32, -6.94, 31.11], [-2.68, -5.31, 29.79], [-4.43, -5.63, 28.54], [-6.25, -5.94, 41.12], [-5.63, -4.3, 39.83], [0.76, -4.63, 38.55], [-6.22, -5.95, 36.12], [-5.6, -4.31, 34.85], [0.8, -4.64, 33.57], [-6.2, -5.97, 31.12], [-5.58, -4.34, 29.86], [-7.29, -4.66, 28.55], [0.02, -10.88, 41.12], [0.64, -9.23, 39.83], [-1.1, -9.56, 38.55], [0.06, -10.89, 36.12], [0.68, -9.24, 34.85], [-1.07, -9.57, 33.57], [0.11, -10.9, 31.16], [0.73, -9.25, 29.89], [-1.04, -9.61, 28.7], [-2.86, -9.89, 41.12], [-2.24, -8.25, 39.83], [-3.99, -8.58, 38.55], [-2.83, -9.9, 36.12], [-2.2, -8.26, 34.85], [-3.95, -8.59, 33.57], [-2.79, -9.9, 31.16], [-2.18, -8.24, 29.87], [-3.9, -8.55, 28.55], [-5.75, -8.9, 41.12], [-5.12, -7.26, 39.83], [1.27, -7.59, 38.55], [-5.71, -8.91, 36.12], [-5.09, -7.27, 34.85], [1.3, -7.6, 33.57], [-5.66, -8.92, 31.13], [-5.06, -7.26, 29.83], [-6.82, -7.64, 28.63], [-4.39, -1.01, 41.12], [-1.73, -11.21, 39.83], [-3.48, -11.54, 38.55], [-4.35, -1.02, 36.12], [-1.7, -11.22, 34.85], [-3.45, -11.55, 33.57], [-4.32, -1.04, 31.16], [-1.62, -11.24, 29.92], [-3.37, -11.52, 28.71], [-7.27, -0.02, 41.12], [-4.61, -10.22, 39.83], [1.78, -10.55, 38.55], [-7.24, -0.03, 36.12], [-4.58, -10.23, 34.85], [1.81, -10.56, 33.57], [-7.21, -0.04, 31.15], [-4.53, -10.22, 29.86], [-6.3, -10.58, 28.56]], "relaxed_positions_A": [[-6.11, -2.72, 6.88], [-6.11, -10.89, 7.6], [-0.0, -6.37, 7.7], [-0.0, -1.63, 8.23], [-6.11, -4.82, 8.49], [-0.01, -10.27, 9.23], [-0.0, -7.94, 9.9], [0.0, -1.55, 10.64], [-6.11, -4.72, 10.9], [-6.11, -0.01, 11.41], [-6.11, -7.31, 11.53], [0.0, -3.64, 12.26], [-6.11, -10.0, 14.41], [0.0, -6.33, 15.15], [-6.11, -1.79, 15.26], [0.0, -8.92, 15.76], [0.0, -0.24, 16.04], [-6.11, -5.72, 16.78], [-6.11, -3.38, 17.44], [0.0, -8.85, 18.18], [0.0, -0.17, 18.46], [-6.11, -7.3, 18.95], [0.0, -2.76, 19.07], [0.0, -10.94, 19.8], [0.0, -5.45, 21.96], [-6.11, -1.78, 22.69], [-6.25, -8.87, 22.04], [-6.08, -4.39, 23.51], [-0.03, -7.69, 23.43], [-0.01, -0.5, 23.75], [-5.41, -10.06, 24.22], [-5.87, -4.79, 26.08], [-2.49, -9.59, 26.49], [-0.08, -3.15, 26.33], [-0.01, -10.91, 26.41], [0.22, -6.81, 26.12], [-2.04, -2.72, 6.88], [-2.04, -10.89, 7.6], [-4.07, -6.37, 7.7], [-4.07, -1.63, 8.23], [-2.04, -4.82, 8.49], [-4.08, -10.27, 9.23], [-4.07, -7.94, 9.9], [-4.07, -1.55, 10.64], [-2.04, -4.72, 10.9], [-2.04, -0.01, 11.41], [-2.04, -7.31, 11.53], [-4.07, -3.64, 12.26], [-2.04, -10.0, 14.41], [-4.07, -6.33, 15.15], [-2.04, -1.79, 15.26], [-4.07, -8.92, 15.76], [-4.07, -0.24, 16.04], [-2.04, -5.72, 16.78], [-2.04, -3.38, 17.44], [-4.07, -8.85, 18.18], [-4.07, -0.17, 18.46], [-2.04, -7.3, 18.95], [-4.07, -2.76, 19.07], [-4.07, -10.94, 19.8], [-4.07, -5.45, 21.96], [-2.04, -1.78, 22.69], [-1.97, -9.0, 22.2], [-2.03, -4.48, 23.46], [-4.11, -7.77, 23.1], [-4.08, -0.73, 24.02], [-2.94, -10.32, 24.27], [-2.22, -4.89, 25.99], [-5.91, -9.03, 26.37], [-3.65, -2.35, 26.27], [-6.8, -0.2, 26.52], [-3.9, -7.05, 25.97], [-1.51, -1.99, 41.14], [-0.89, -0.35, 39.85], [-2.64, -0.68, 38.57], [-1.48, -2.0, 36.14], [-0.85, -0.36, 34.86], [-2.6, -0.69, 33.59], [-1.45, -2.03, 31.12], [-0.83, -0.4, 29.89], [-2.58, -0.72, 28.61], [-1.0, -4.95, 41.14], [-0.38, -3.31, 39.85], [-2.13, -3.64, 38.57], [-0.97, -4.96, 36.14], [-0.35, -3.32, 34.86], [-2.1, -3.65, 33.59], [-0.94, -4.99, 31.11], [-0.31, -3.36, 29.87], [-2.02, -3.68, 28.5], [-3.89, -3.97, 41.14], [-3.26, -2.32, 39.85], [-5.01, -2.66, 38.57], [-3.85, -3.98, 36.14], [-3.23, -2.33, 34.86], [-4.98, -2.66, 33.59], [-3.81, -4.01, 31.13], [-3.2, -2.38, 29.86], [-4.94, -2.69, 28.65], [-6.77, -2.98, 41.14], [-6.15, -1.34, 39.85], [0.25, -1.67, 38.57], [-6.74, -2.99, 36.14], [-6.11, -1.35, 34.86], [0.28, -1.68, 33.59], [-6.71, -3.02, 31.15], [-6.06, -1.37, 29.92], [-7.8, -1.7, 28.66], [-0.49, -7.92, 41.14], [0.13, -6.27, 39.85], [-1.62, -6.6, 38.57], [-0.46, -7.93, 36.14], [0.16, -6.28, 34.86], [-1.59, -6.61, 33.59], [-0.42, -7.93, 31.15], [0.18, -6.29, 29.87], [-1.51, -6.62, 28.54], [-3.38, -6.93, 41.14], [-2.76, -5.29, 39.85], [-4.5, -5.62, 38.57], [-3.34, -6.94, 36.14], [-2.72, -5.3, 34.86], [-4.47, -5.62, 33.59], [-3.31, -6.95, 31.11], [-2.67, -5.31, 29.83], [-4.42, -5.62, 28.56], [-6.26, -5.94, 41.14], [-5.64, -4.3, 39.85], [0.75, -4.63, 38.57], [-6.23, -5.95, 36.14], [-5.6, -4.31, 34.86], [0.79, -4.64, 33.59], [-6.19, -5.97, 31.13], [-5.56, -4.33, 29.88], [-7.28, -4.66, 28.57], [0.02, -10.88, 41.14], [0.64, -9.23, 39.85], [-1.11, -9.56, 38.57], [0.05, -10.89, 36.14], [0.67, -9.24, 34.86], [-1.08, -9.57, 33.59], [0.11, -10.91, 31.16], [0.73, -9.25, 29.9], [-1.02, -9.6, 28.7], [-2.87, -9.89, 41.14], [-2.25, -8.25, 39.85], [-4.0, -8.58, 38.57], [-2.83, -9.9, 36.14], [-2.21, -8.26, 34.86], [-3.96, -8.59, 33.59], [-2.79, -9.89, 31.16], [-2.17, -8.25, 29.87], [-3.9, -8.53, 28.55], [-5.75, -8.9, 41.14], [-5.13, -7.26, 39.85], [1.26, -7.59, 38.57], [-5.72, -8.91, 36.14], [-5.09, -7.27, 34.86], [1.3, -7.6, 33.59], [-5.67, -8.92, 31.13], [-5.06, -7.26, 29.85], [-6.82, -7.62, 28.64], [-4.4, -1.01, 41.14], [-1.74, -11.21, 39.85], [-3.49, -11.54, 38.57], [-4.36, -1.02, 36.14], [-1.7, -11.22, 34.86], [-3.45, -11.55, 33.59], [-4.32, -1.04, 31.16], [-1.63, -11.23, 29.93], [-3.38, -11.53, 28.72], [-7.28, -0.02, 41.14], [-4.62, -10.22, 39.85], [1.77, -10.55, 38.57], [-7.24, -0.03, 36.14], [-4.59, -10.23, 34.86], [1.81, -10.56, 33.59], [-7.21, -0.04, 31.16], [-4.53, -10.22, 29.86], [-6.3, -10.61, 28.59]], "largest_force_eV_per_A": 0.061}, "notes_on_the_results": {"warnings": ["The joined cell has rearranged, moving an atom of Ga in GaTe by 3.3 Å, and another search could end elsewhere."]}, "run_times": ["structure search with the learned potential PET-MAD and D3 (180 atoms): 360 s on 16 vCPUs (AMD EPYC).", "r²SCAN+rVV10 potentials and edges of a bulk crystal in our DFT code (12 atoms): 12 s on 16 vCPUs (Intel Xeon).", "HSE06 band edges of a bulk crystal in our DFT code (12 atoms): 23 s on 16 vCPUs (Intel Xeon).", "r²SCAN+rVV10 relaxation of a slab in our DFT code, 3 runs (72 to 180 atoms): 58 to 976 s each on 16 vCPUs (AMD EPYC, Intel Xeon).", "r²SCAN+rVV10 single point of a slab in our DFT code (180 atoms): 518 s on 60 vCPUs (Intel Xeon).", "r²SCAN+rVV10 single point of a slab in our DFT code, 2 runs (72 to 108 atoms): 106 to 170 s each on 16 vCPUs (AMD EPYC, Intel Xeon)."]}